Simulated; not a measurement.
{"property": "how strain changes a point defect's energies", "host": "zircon-type HfSiO4", "formula": "HfSiO4", "defect": "N on a site of O paired with an interstitial H", "symbol": "N_O–H_i", "method": "Plane-wave PAW DFT, in a supercell of 180 sites with one k-point away from Γ, Gaussian smearing of 0.01 eV and no symmetry, at 0 K and without vibrations, dispersion or spin–orbit coupling. Each charge starts from its own lowest site, structure and spin, which a search of many sites, rebonded shapes and random moves had found in r²SCAN and HSE06, without strain and with an older build. HSE06 relaxed the atoms to 0.005 eV/Å without strain, and to 0.01 at each strain of the series. DD-r²SCAN and r²SCAN each moved the atoms again, without strain. Each method has its own lattice and elastic constants, and its cutoff's middle is 510 eV in HSE06, 570 eV in DD-r²SCAN and 570 eV in r²SCAN. DD-r²SCAN is a dielectric-dependent global hybrid on r²SCAN, whose 26.9% of exact exchange is the inverse of r²SCAN's optical permittivity. Each relaxed cell was searched for lower electronic states. A strained one starts from the unstrained structure and magnetic order, so another form may come lower under strain. Dipoles come from the stress less the perfect supercell's, averaged over the defect's own symmetry. Charged formation energies have Kumagai and Oba's correction, with r²SCAN's static permittivity and its slope in the strain. Their dipoles take the band edge's own slope, in place of the program's estimated offset.", "known_error": "Against measurements, and as a share of their mean size, HSE06 missed the volumes of 12 dopants in Si, Ge, GaAs and diamond by 20% on average, the pressure shifts of 16 levels in Si, Ge, GaAs and InP by 19%, and the traceless dipoles of 6 defects in Si and diamond by 26%, with every clear sign right. Most of those levels' shifts are largely the band's own. No other host was checked, and so no oxide or nitride.", "definitions": "Strain and stress are positive in tension. The conventional cell's a lies along x and its b in the plane of x and y, and tensors are listed as xx, yy, zz, yz, xz and xy. The elastic dipole is minus the formation energy's slope in the strain, with the atoms' chemical potentials fixed. The relaxation volume is that energy's slope in the pressure, where 1 Å³ is 6.24 meV/GPa. It's the crystal's change of volume at a fixed number of sites. An atom's listed neighbours are only its nearest, and may leave out bonds that are over about a tenth longer. A charged defect's values depend on where its electrons go, and have the Fermi level tied to the valence band's top unless they name the conduction band. Where a strain splits either edge, dipoles and slopes take its mean, while the series takes the highest valence state and the lowest conduction one. Under biaxial strain the crystal is a film on the named plane with a free face, and under uniaxial stress a bar along the named direction with free sides, both by linear elasticity. Slopes are for the printed orientation under each equivalent plane or direction. The series takes at each sign the one that lowers the energy most, as if the defect could turn. Each charge is oriented and turned by itself, so the difference of two charges' printed slopes needn't be a level's. The values hold only for the printed form and its copies under the host's symmetry. Any form on an unlike site or along an unlike bond wasn't strained, though it can lie close in energy and have slopes of the other sign.", "notes": ["By the search it can also take the charge -2 and +6, at which it wasn't strained."], "host_crystal": {"space_group": "I4_1/amd", "a_b_c_Å": {"HSE06": [6.591, 6.591, 5.958], "DD-r²SCAN": [6.552, 6.552, 5.937], "r²SCAN": [6.581, 6.581, 5.971]}, "volume_per_atom_Å3": {"HSE06": 10.78, "DD-r²SCAN": 10.62, "r²SCAN": 10.78}, "bulk_modulus_GPa": {"HSE06": 231, "DD-r²SCAN": 248, "r²SCAN": 235}, "elastic_constants_in_HSE06_GPa": {"C11": 438, "C12": 66, "C13": 155, "C33": 507, "C44": 116, "C66": 53}, "band_gap_eV": {"HSE06": 7.24, "DD-r²SCAN": 8.67, "r²SCAN": 5.99}, "gap_under_pressure_meV_per_GPa": {"HSE06": 24.6, "DD-r²SCAN": 24.3, "r²SCAN": 24.8}, "dipole_to_add_per_unit_charge_for_the_conduction_band_in_HSE06_eV": [5.8, 5.8, 5.3, 0.0, 0.0, 0.0]}, "states": [{"charge": 2, "net_spin_μB": 0, "structure_in_HSE06": {"point_group_within_0.1_Å": "1", "in_words": "One N has 1 H at 1.02 Å, 1 O at 1.47 Å, 1 Si at 1.83 Å and 1 Hf at 2.21 Å, and lies 0.91 Å from a site of O, which in the perfect crystal has 3 neighbours at a mean 2.00 Å. One H lies between the sites, with 1 N at 1.02 Å. The host's other largest moves are O by 0.59 Å and O by 0.32 Å.", "nearest_atoms_Å": ["N 0.11 0.43 -0.25", "H -0.11 -0.43 0.25", "O 1.15 -0.07 -1.15", "Si -1.52 0.92 -0.92", "Hf 1.91 1.11 0.83", "O -2.47 0.98 0.36"]}, "Bader_charges_and_volumes_in_HSE06": "N -1.01 e and 10.9 Å³; H +0.47 e and 1.8 Å³; the perfect host's Hf +2.85 e and 9.4 Å³; the perfect host's O -1.54 e and 13.1 Å³; the perfect host's Si +3.30 e and 2.8 Å³", "elastic_dipole_eV": {"HSE06": [3.3, 8.1, 10.5, 1.0, 3.2, 1.8], "DD-r²SCAN": [2.9, 8.0, 10.4, 1.1, 3.6, 2.0], "r²SCAN": [3.0, 7.8, 10.0, 0.9, 3.3, 2.0]}, "relaxation_volume_Å3": {"HSE06": 4.7, "DD-r²SCAN": 4.3, "r²SCAN": 4.4}, "relaxation_volume_with_the_Fermi_level_at_the_conduction_band_Å3": {"HSE06": 12.6, "DD-r²SCAN": 12.0, "r²SCAN": 12.4}, "slopes_of_the_formation_energy": {"meV_per_%_of_biaxial_strain": {"(0 0 1)": {"HSE06": -50, "DD-r²SCAN": -45, "r²SCAN": -45}}, "meV_per_%_of_strain_under_uniaxial_stress": {"[1 0 0]": {"HSE06": 1, "DD-r²SCAN": 5, "r²SCAN": 4}, "[0 1 0]": {"HSE06": -49, "DD-r²SCAN": -48, "r²SCAN": -47}}}}, {"charge": 0, "net_spin_μB": 0, "structure_in_HSE06": {"point_group_within_0.1_Å": "1", "in_words": "One H lies between the sites, with 1 N at 1.02 Å. One N has 1 H at 1.02 Å, 1 Si at 1.70 Å and 2 Hf at 2.18 to 2.29 Å, and lies 0.19 Å from a site of O, which in the perfect crystal has 3 neighbours at a mean 2.00 Å.", "nearest_atoms_Å": ["N 0.06 0.51 0.02", "H -0.06 -0.51 -0.02", "Si 1.35 0.70 -1.07", "Hf -2.06 0.73 0.47", "Hf 1.29 0.69 1.94"]}, "Bader_charges_and_volumes_in_HSE06": "H +0.39 e and 2.2 Å³; N -1.81 e and 13.1 Å³", "elastic_dipole_eV": {"HSE06": [6.4, 2.6, 4.5, -0.2, -1.3, -0.5], "DD-r²SCAN": [6.8, 2.9, 4.7, -0.3, -1.4, -0.5], "r²SCAN": [6.5, 2.7, 4.5, -0.3, -1.3, -0.4]}, "relaxation_volume_Å3": {"HSE06": 3.1, "DD-r²SCAN": 3.1, "r²SCAN": 3.1}, "slopes_of_the_formation_energy": {"meV_per_%_of_biaxial_strain": {"(0 0 1)": {"HSE06": -62, "DD-r²SCAN": -69, "r²SCAN": -65}}, "meV_per_%_of_strain_under_uniaxial_stress": {"[1 0 0]": {"HSE06": -49, "DD-r²SCAN": -53, "r²SCAN": -51}, "[0 1 0]": {"HSE06": -10, "DD-r²SCAN": -12, "r²SCAN": -11}}}}], "levels": [{"transition": "(+2/0)", "above_the_valence_band_eV": {"HSE06": 1.18, "DD-r²SCAN": 1.79, "r²SCAN": 0.28}, "growth_of_its_distance_from_the_valence_band_meV_per_GPa": {"HSE06": -5, "DD-r²SCAN": -4, "r²SCAN": -4}, "growth_of_its_distance_from_the_conduction_band_meV_per_GPa": {"HSE06": 30, "DD-r²SCAN": 28, "r²SCAN": 29}}], "agreement_of_the_methods": "Each of the defect's volumes and slopes has 3 methods. Of the 10 that aren't close to zero, they agree on every sign, and their range is a median 8% of the largest size. They agree on the order of the charges' volumes.", "series_in_HSE06": {"hydrostatic_pressure": {"volume_change_%": [-1.5, 0.0, 1.5], "pressure_GPa": [3.61, 0.0, -3.33], "band_gap_eV": [7.323, 7.238, 7.152], "charge_+2": {"change_in_formation_energy_meV": [101, 0, -110], "the_same_at_the_conduction_band_meV": [270, 0, -283], "mean_distance_from_N_to_its_1_nearest_H_Å": [1.025, 1.025, 1.025], "mean_distance_from_H_to_its_1_nearest_N_Å": [1.025, 1.025, 1.025]}, "charge_0": {"change_in_formation_energy_meV": [68, 0, -66], "mean_distance_from_H_to_its_1_nearest_N_Å": [1.022, 1.023, 1.023], "mean_distance_from_N_to_its_1_nearest_H_Å": [1.022, 1.023, 1.023]}, "(+2/0)_above_the_valence_band_eV": [1.164, 1.18, 1.202]}, "biaxial_strain_on_(0 0 1)": {"strain_%": [-2.0, -1.0, 0.0, 1.0, 2.0], "stress_GPa": [-9.11, -4.33, 0.0, 3.88, 7.31], "volume_change_per_unit_strain": 1.39, "band_gap_eV": [7.374, 7.32, 7.238, 7.15, 7.062], "rise_of_the_valence_top_beyond_its_mean_slope_meV": [-2, 1, 0, 5, 11], "charge_+2": {"change_in_formation_energy_meV": [75, 50, 0, -56, -130], "the_same_at_the_conduction_band_meV": [346, 213, 0, -233, -483], "mean_distance_from_N_to_its_1_nearest_H_Å": [1.024, 1.025, 1.025, 1.025, 1.026], "mean_distance_from_H_to_its_1_nearest_N_Å": [1.024, 1.025, 1.025, 1.025, 1.026]}, "charge_0": {"change_in_formation_energy_meV": [136, 65, 0, -59, -113], "mean_distance_from_H_to_its_1_nearest_N_Å": [1.022, 1.023, 1.023, 1.023, 1.024], "mean_distance_from_N_to_its_1_nearest_H_Å": [1.022, 1.023, 1.023, 1.023, 1.024]}, "(+2/0)_above_the_valence_band_eV": [1.21, 1.187, 1.18, 1.178, 1.188]}, "uniaxial_stress_along_[1 0 0]_unless_another_is_named": {"strain_%": [-1.0, 0.0, 1.0], "stress_GPa": [-4.05, 0.0, 3.74], "volume_change_per_unit_strain": 0.66, "band_gap_eV": [7.277, 7.238, 7.197], "charge_+2": {"direction": ["[1 0 0]", null, "[0 1 0]"], "change_in_formation_energy_meV": [-4, 0, -51], "the_same_at_the_conduction_band_meV": [73, 0, -134], "mean_distance_from_N_to_its_1_nearest_H_Å": [1.025, 1.025, 1.025], "mean_distance_from_H_to_its_1_nearest_N_Å": [1.025, 1.025, 1.025]}, "charge_0": {"direction": ["[0 1 0]", null, "[1 0 0]"], "change_in_formation_energy_meV": [11, 0, -48], "mean_distance_from_H_to_its_1_nearest_N_Å": [1.023, 1.023, 1.023], "mean_distance_from_N_to_its_1_nearest_H_Å": [1.023, 1.023, 1.023]}, "(+2/0)_above_the_valence_band_eV": [1.187, 1.18, 1.181]}}, "run_times": ["HSE06 relaxation and search for lower states of the perfect supercell, in the DFT code (180 atoms): 38 s on one H200.", "HSE06 relaxation and search for lower states, in the DFT code, 2 runs (181 atoms): 42 to 58 s each on one H100.", "HSE06 relaxations and searches for lower states under strain of the perfect supercell, in the DFT code, 4 runs (180 atoms): 69 to 143 s each on one H200.", "HSE06 relaxations and searches for lower states under strain, in the DFT code, 2 runs (181 atoms): 281 to 290 s each on one H100.", "DD-r²SCAN relaxation and search for lower states of the perfect supercell, in the DFT code (180 atoms): 55 s on one H200.", "DD-r²SCAN relaxation and search for lower states, in the DFT code, 2 runs (181 atoms): 61 to 64 s each on one H100.", "r²SCAN relaxation and search for lower states of the perfect supercell, in the DFT code (180 atoms): 201 s on 16 vCPUs (AMD EPYC).", "r²SCAN relaxation and search for lower states, in the DFT code, 2 runs (181 atoms): 219 to 517 s each on 16 vCPUs (Intel Xeon)."]}